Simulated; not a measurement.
{"subject": "Diffusion of B along the Σ9 (221)[1-10] symmetric tilt boundary of Ir (fcc)", "series": ["Solutes and the host's own atoms diffusing along the Σ9 (221)[1-10] symmetric tilt boundary of Ir (fcc), in which the moving element changes", "Diffusion of B along grain boundaries of Ir (fcc), in which the boundary changes", "Diffusion of B along the Σ9 (221)[1-10] symmetric tilt boundary of metals, in which the host changes"], "method": "Plane-wave PAW r²SCAN, at a cutoff of 570 eV, with no spin–orbit coupling, zero-point energy, tunnelling or entropy. The periodic cell has 152 sites and one defect, 9.8 Å from its images. Its size is fixed, as are the atoms at its second boundary, 12.5 Å away. The perfect crystal's cell has 108 sites, and meshes that are about as dense. A learned potential proposed the defect's forms and the hops between them, some of several atoms at once, within about 4.5 Å of the boundary. An optimiser of ours then relaxed on r²SCAN's forces the forms that might be lowest, and the forms and saddles of the lowest routes, aiming at 0.03 eV/Å, on 4 k-points and with a Gaussian smearing of 0.25 eV. Those runs had no spin. Hops in which atoms pass from site to site in a ring round the cell were left out. Each relaxed hop was traced from end to end, in steps that move no atom by more than about 1 Å, so a short one may have no points but its ends and its top. No frequencies were calculated. Each energy is a single point on 28 k-points, with a search for lower electronic states, extrapolated from a smearing of 0.15 eV. There the program solves a few k-points and interpolates to the rest, and the search's trials take a coarser mesh. The other methods are such single points on r²SCAN's deciding structures, on 28 k-points, scaled to their own volume of Ir: PBEsol (330 eV, lengths × 0.9959) and RPBE (330 eV, lengths × 1.011). Lengths, charges and moments are r²SCAN's. A route is a chain of hops that carries B on without end, at least partly along the named direction, and its migration barrier is its highest point over that defect's lowest form. Each activation energy counts from the lowest state in its own cell, so where the boundary binds the mover it can have a higher one than the crystal and still carry more. An activation energy adds the cost of forming that defect from the lowest state of B in the same cell, with the host's atoms taken from or given to the perfect crystal. B was made to travel only as an interstitial.", "known_errors": "In random cases without a gap, a second search, twice as hard and on another potential, changed the easiest direction's value by 0.03 eV on average (2% of the mean value), and by over 0.1 eV in 4 of 32, and the other direction's by 0.02 eV on average (1% of the mean value), and by over 0.1 eV in 3 of 32. In tests, mostly of metals' grain boundaries, a new search in a cell of about twice the area changed the easiest direction's value by 0.15 eV on average (8% of the mean value), and by over 0.1 eV in 7 of 12, and the other direction's by 0.13 eV on average (6% of the mean value), and by over 0.1 eV in 3 of 11. One ordered boundary or interface at 0 K isn't a real one, which is more disordered and has many routes.", "lab_check": "This sort missed its lab check, of activation energies in metals. Differences between guests in one metal were off by 0.41 eV, or 148% of their measured size. Differences between metals' self-diffusion were off by 0.50 eV, or 54% of their measured size. Most guests' measurements are of the triple product, which includes segregation, and were compared with the route's top over the guest in the perfect crystal. The median of three of our higher-energy boundaries stood for a polycrystal. Each was taken in its easiest direction, though a real polycrystal needs the harder ones too.", "clean_boundary": {"method": "r²SCAN", "crystal": "fcc", "sigma": 9, "disorientation_deg": 38.94, "energy_J_m2": 1.286, "excess_volume_A": 0.3, "work_of_separation_J_m2": 4.45, "roomiest_hole_radius_A": 2.12, "roomiest_hole_radius_in_the_bulk_A": 1.92, "repeat_in_coincidence_cells": 1, "found_by": "A search of 1,811 trials on interatomic potentials, ranked by the learned PET-MAD, varied the grains' slide, the boundary's number of atoms and its repeat, at the crystal's composition. r²SCAN relaxed the lowest candidates, and this is the lowest of those that ended soundly, or the simplest that ties with it."}, "in_the_perfect_crystal": [{"defect": "B on a site", "searched": {"PET-MAD": {"starts": 5, "forms": 1}, "r²SCAN": {"forms": 1}}, "forms": [{"form": "A", "B": {"neighbours_A": {"Ir": [2.04, 2.04, 2.04, 2.05, 2.47]}, "next_atom_beyond_those_A": 3.06, "Voronoi_volume_A3": 12.5, "from_the_nearest_Ir_site_A": 1.39, "Bader_charge_e": 0.48}, "over_the_lowest_form_eV": {"r²SCAN": 0.0}}], "lowest_form_over_the_lowest_state_of_B_here_eV": {"r²SCAN": 0.61, "PBEsol": 0.79, "RPBE": 0.68}}, {"defect": "B as an interstitial", "searched": {"PET-MAD": {"starts": 23, "forms": 2, "paths": 8}, "r²SCAN": {"forms": 2, "paths": 1}}, "forms": [{"form": "A", "B": {"neighbours_A": {"Ir": [2.05, 2.05, 2.05, 2.05, 2.05, 2.05]}, "next_atom_beyond_those_A": 3.36, "Voronoi_volume_A3": 8.7, "Bader_charge_e": 0.39}, "over_the_lowest_form_eV": {"r²SCAN": 0.0}}, {"form": "B", "B": {"neighbours_A": {"Ir": [1.92, 1.93, 1.93, 1.93]}, "next_atom_beyond_those_A": 3.2, "Voronoi_volume_A3": 10.5, "Bader_charge_e": 1.04}, "over_the_lowest_form_eV": {"r²SCAN": 2.33}}], "lowest_form_over_the_lowest_state_of_B_here_eV": {"r²SCAN": 0.0, "PBEsol": 0.0, "RPBE": 0.0}, "main_hops": [{"hop": 1, "between_forms": ["A", "B"], "atoms_that_move_A": [["B", 1.66]], "B_at_the_top": {"neighbours_A": {"Ir": [1.89, 1.89, 1.89, 2.1]}, "next_atom_beyond_those_A": 2.86, "Voronoi_volume_A3": 10.2, "Bader_charge_e": 1.07}, "top_over_its_two_ends_eV": {"r²SCAN": [2.4, 0.07]}, "top_over_the_lowest_form_eV": {"r²SCAN": 2.4}}], "lowest_route_in_any_direction": {"hops_in_a_repeat": 2, "repeat_A": 2.72, "highest_hop": 1, "migration_barrier_eV": {"r²SCAN": 2.4, "PBEsol": 2.5, "RPBE": 2.26}}}], "at_the_boundary": [{"defect": "B on a site", "searched": {"PET-MAD": {"starts": 23, "forms": 11}, "r²SCAN": {"forms": 2}}, "forms": [{"form": "A", "B": {"height_A": 0.3, "neighbours_A": {"Ir": [2.15, 2.17, 2.17, 2.18, 2.51, 2.54, 2.73]}, "next_atom_beyond_those_A": 3.17, "Voronoi_volume_A3": 13.2, "from_the_nearest_Ir_site_A": 1.88, "Bader_charge_e": 0.37}, "over_the_lowest_form_eV": {"r²SCAN": 0.0}}, {"form": "B", "B": {"height_A": 0.1, "neighbours_A": {"Ir": [2.12, 2.16, 2.16, 2.18, 2.19]}, "next_atom_beyond_those_A": 2.9, "Voronoi_volume_A3": 11.7, "from_the_nearest_Ir_site_A": 0.82, "Bader_charge_e": 0.38}, "host_atoms_well_off_their_sites": 1, "over_the_lowest_form_eV": {"r²SCAN": 0.03}}], "lowest_form_over_the_lowest_state_of_B_here_eV": {"r²SCAN": 1.36, "PBEsol": 1.49, "RPBE": 1.29}}, {"defect": "B as an interstitial", "searched": {"PET-MAD": {"starts": 71, "forms": 14, "paths": 139}, "r²SCAN": {"forms": 7, "paths": 6, "further_tops_looked_at": 5}}, "forms": [{"form": "A", "B": {"height_A": 0.45, "neighbours_A": {"Ir": [2.09, 2.16, 2.16, 2.21, 2.39, 2.39, 2.62, 2.62]}, "next_atom_beyond_those_A": 3.42, "Voronoi_volume_A3": 10.7, "Bader_charge_e": 0.34}, "over_the_lowest_form_eV": {"r²SCAN": 0.0}}, {"form": "B", "B": {"height_A": 0.86, "neighbours_A": {"Ir": [2.03, 2.07, 2.07, 2.16, 2.16]}, "next_atom_beyond_those_A": 2.95, "Voronoi_volume_A3": 11.4, "Bader_charge_e": 0.47}, "over_the_lowest_form_eV": {"r²SCAN": 0.11}}, {"form": "C", "B": {"height_A": 2.3, "neighbours_A": {"Ir": [2.06, 2.06, 2.08, 2.09, 2.09, 2.09]}, "next_atom_beyond_those_A": 3.22, "Voronoi_volume_A3": 9.0, "Bader_charge_e": 0.41}, "over_the_lowest_form_eV": {"r²SCAN": 1.36}}, {"form": "D", "B": {"height_A": 2.95, "neighbours_A": {"Ir": [2.03, 2.07, 2.07, 2.08, 2.08, 2.08]}, "next_atom_beyond_those_A": 3.16, "Voronoi_volume_A3": 9.0, "Bader_charge_e": 0.34}, "over_the_lowest_form_eV": {"r²SCAN": 1.71}}, {"form": "E", "B": {"height_A": 1.8, "neighbours_A": {"Ir": [2.02, 2.02, 2.02, 2.04, 2.04, 2.04]}, "next_atom_beyond_those_A": 3.34, "Voronoi_volume_A3": 8.4, "Bader_charge_e": 0.36}, "over_the_lowest_form_eV": {"r²SCAN": 2.01}}, {"form": "F", "B": {"height_A": 2.03, "neighbours_A": {"Ir": [1.95, 2.04, 2.09, 2.09]}, "next_atom_beyond_those_A": 2.84, "Voronoi_volume_A3": 10.9, "Bader_charge_e": 0.69}, "host_atoms_well_off_their_sites": 1, "over_the_lowest_form_eV": {"r²SCAN": 2.19}}, {"form": "G", "B": {"height_A": 3.05, "neighbours_A": {"Ir": [2.06, 2.12, 2.16, 2.19, 2.23]}, "next_atom_beyond_those_A": 2.82, "Voronoi_volume_A3": 11.2, "Bader_charge_e": 0.42}, "host_atoms_well_off_their_sites": 1, "over_the_lowest_form_eV": {"r²SCAN": 2.24}}], "lowest_form_over_the_lowest_state_of_B_here_eV": {"r²SCAN": 0.0, "PBEsol": 0.0, "RPBE": 0.0}, "main_hops": [{"hop": 1, "between_forms": ["A", "B"], "atoms_that_move_A": [["B", 1.45]], "B_at_the_top": {"height_A": 0.66, "neighbours_A": {"Ir": [2.02, 2.06, 2.06, 2.21]}, "next_atom_beyond_those_A": 2.46, "Voronoi_volume_A3": 11.2, "Bader_charge_e": 0.49}, "top_over_its_two_ends_eV": {"r²SCAN": [0.31, 0.19]}, "top_over_the_lowest_form_eV": {"r²SCAN": 0.31}}, {"hop": 2, "between_forms": ["C", "D"], "atoms_that_move_A": [["B", 2.73]], "B_at_the_top": {"height_A": 2.15, "neighbours_A": {"Ir": [1.94, 1.96, 1.96, 2.11]}, "next_atom_beyond_those_A": 2.79, "Voronoi_volume_A3": 10.7, "Bader_charge_e": 0.92}, "top_over_its_two_ends_eV": {"r²SCAN": [1.13, 0.78]}, "top_over_the_lowest_form_eV": {"r²SCAN": 2.49}}, {"hop": 3, "between_forms": ["F", "E"], "atoms_that_move_A": [["B", 1.6], ["Ir", 1.1]], "B_at_the_top": {"height_A": 1.83, "neighbours_A": {"Ir": [2.02, 2.02, 2.07, 2.07, 2.08, 2.1]}, "next_atom_beyond_those_A": 3.2, "Voronoi_volume_A3": 8.9, "Bader_charge_e": 0.39}, "top_over_its_two_ends_eV": {"r²SCAN": [0.35, 0.54]}, "top_over_the_lowest_form_eV": {"r²SCAN": 2.54}}, {"hop": 4, "between_forms": ["D", "G"], "atoms_that_move_A": [["B", 2.16], ["Ir", 1.31]], "B_at_the_top": {"height_A": 3.0, "neighbours_A": {"Ir": [2.02, 2.02, 2.02, 2.1, 2.11, 2.33]}, "next_atom_beyond_those_A": 3.08, "Voronoi_volume_A3": 9.6, "Bader_charge_e": 0.43}, "top_over_its_two_ends_eV": {"r²SCAN": [1.2, 0.68]}, "top_over_the_lowest_form_eV": {"r²SCAN": 2.92}}, {"hop": 5, "between_forms": ["G", "E"], "atoms_that_move_A": [["B", 2.07], ["Ir", 1.3]], "B_at_the_top": {"height_A": 1.99, "neighbours_A": {"Ir": [1.99, 2.0, 2.0, 2.12, 2.12, 2.2]}, "next_atom_beyond_those_A": 3.1, "Voronoi_volume_A3": 9.2, "Bader_charge_e": 0.45}, "top_over_its_two_ends_eV": {"r²SCAN": [1.11, 1.35]}, "top_over_the_lowest_form_eV": {"r²SCAN": 3.35}}], "lowest_route_along_[1-10]": {"hops_in_a_repeat": 2, "repeat_A": {"[1-10]": 2.72, "[11-4]": 0.0}, "highest_hop": 1, "migration_barrier_eV": {"r²SCAN": 0.31, "PBEsol": 0.36, "RPBE": 0.28}}, "lowest_route_along_[11-4]": {"hops_in_a_repeat": 5, "repeat_A": {"[1-10]": 2.72, "[11-4]": 8.16}, "highest_hop": 5, "migration_barrier_eV": {"r²SCAN": 3.35, "PBEsol": 3.57, "RPBE": 3.06}}}], "result": {"in the perfect crystal": {"carried_in_r²SCAN_by": "B as an interstitial", "activation_energy_eV": {"r²SCAN": 2.4, "PBEsol": 2.5, "RPBE": 2.26}}, "along [1-10]": {"carried_in_r²SCAN_by": "B as an interstitial", "activation_energy_eV": {"r²SCAN": 0.31, "PBEsol": 0.36, "RPBE": 0.28}}, "along [11-4]": {"carried_in_r²SCAN_by": "B as an interstitial", "activation_energy_eV": {"r²SCAN": 3.35, "PBEsol": 3.57, "RPBE": 3.06}}, "segregation_energy_eV_negative_if_bound": {"r²SCAN": -1.74, "PBEsol": -1.9, "RPBE": -1.55}, "easiest_top_over_the_lowest_state_in_the_perfect_crystal_eV": {"r²SCAN": -1.43, "PBEsol": -1.55, "RPBE": -1.28}, "easiest_direction_less_the_perfect_crystal_eV": {"r²SCAN": -2.09, "PBEsol": -2.14, "RPBE": -1.98}, "agreement": "The methods agree on the sign. In r²SCAN, PBEsol and RPBE the activation energy is lower along the boundary. They span 0.16 eV, or 7% of the largest.", "with_the_segregation_energy_counted": {"about": "That difference plus the segregation energy is the change in the activation energy of the flux of B, while it's dilute and in equilibrium with the perfect crystal. A strongly bound one soon fills its sites, and then gains less.", "easiest_direction_less_the_perfect_crystal_eV": {"r²SCAN": -3.83, "PBEsol": -4.04, "RPBE": -3.54}, "agreement": "The methods agree on the sign. In r²SCAN, PBEsol and RPBE that flux has a lower activation energy along the boundary. They span 0.50 eV, or 12% of the largest."}, "log10_rates": {"about": "The common logarithm of (kT/h) exp(−E/kT), per second, with that activation energy as E. The prefactor is assumed, and entropies and correlation are left out, so it may be off by a few powers of ten.", "at_100_C": {"easiest direction": {"r²SCAN": 8.7, "PBEsol": 8.0, "RPBE": 9.1, "spread": 1.1}, "perfect crystal": {"r²SCAN": -19.5, "PBEsol": -20.9, "RPBE": -17.6, "spread": 3.3}}, "at_400_C": {"easiest direction": {"r²SCAN": 10.8, "PBEsol": 10.5, "RPBE": 11.1, "spread": 0.6}, "perfect crystal": {"r²SCAN": -4.8, "PBEsol": -5.6, "RPBE": -3.8, "spread": 1.8}}}}, "structures": {"of": "B as an interstitial, at the boundary, relaxed in r²SCAN", "cell_A": [[5.4376, 8.1564, 0.0], [-5.4376, 8.1564, 0.0], [0.0, 0.0, 24.9579]], "boundary_at_z_A": 12.48, "symbols": "Ir Ir Ir Ir Ir Ir Ir Ir Ir Ir Ir Ir Ir Ir Ir Ir Ir Ir Ir Ir Ir Ir Ir Ir Ir Ir Ir Ir Ir Ir Ir Ir Ir Ir Ir Ir Ir Ir Ir Ir Ir Ir Ir Ir Ir Ir Ir Ir Ir Ir Ir Ir Ir Ir Ir Ir Ir Ir Ir Ir Ir Ir Ir Ir Ir Ir Ir Ir Ir Ir Ir Ir Ir Ir Ir Ir Ir Ir Ir Ir Ir Ir Ir Ir Ir Ir Ir Ir Ir Ir Ir Ir Ir Ir Ir Ir Ir Ir Ir Ir Ir Ir Ir Ir Ir Ir Ir Ir Ir Ir Ir Ir Ir Ir Ir Ir Ir Ir Ir Ir Ir Ir Ir Ir Ir Ir Ir Ir Ir Ir Ir Ir Ir Ir Ir Ir Ir Ir Ir Ir Ir Ir Ir Ir Ir Ir Ir Ir Ir Ir Ir Ir B", "lowest_form_A": [[-0.68, 14.33, 0.55], [-2.04, 8.36, 1.16], [-0.68, 10.69, 1.72], [-2.04, 14.77, 23.24], [-0.68, 12.43, 23.79], [-2.04, 10.25, 24.41], [2.04, 6.18, 0.55], [0.68, 0.2, 1.16], [2.04, 2.53, 1.72], [0.68, 6.61, 23.24], [2.04, 4.28, 23.79], [0.68, 2.1, 24.41], [2.04, 14.33, 0.55], [0.68, 8.36, 1.16], [2.04, 10.69, 1.72], [0.68, 14.77, 23.24], [2.04, 12.43, 23.79], [0.68, 10.25, 24.41], [4.76, 14.33, 0.55], [3.4, 8.36, 1.16], [4.76, 10.69, 1.72], [3.4, 14.77, 23.24], [4.76, 12.43, 23.79], [3.4, 10.25, 24.41], [-2.04, 12.91, 2.4], [-0.68, 15.18, 3.05], [-2.04, 9.29, 3.67], [-0.68, 11.54, 4.3], [-2.04, 13.82, 4.97], [-0.68, 16.1, 5.6], [-2.04, 10.18, 6.23], [-0.68, 12.43, 6.86], [-2.04, 14.72, 7.49], [-0.68, 8.83, 8.17], [-2.04, 11.08, 8.78], [-0.68, 13.36, 9.4], [-2.06, 15.62, 10.06], [-0.68, 9.69, 10.76], [-2.04, 12.02, 11.29], [-0.7, 14.17, 11.93], [-2.02, 10.16, 13.04], [-0.71, 16.1, 13.66], [-2.04, 13.79, 14.22], [-0.68, 11.56, 14.89], [-2.04, 9.3, 15.55], [-0.68, 15.18, 16.18], [-2.04, 12.92, 16.8], [-0.68, 10.65, 17.47], [-2.04, 8.37, 18.09], [-0.68, 14.28, 18.73], [-2.04, 12.03, 19.36], [-0.68, 9.74, 19.99], [-2.04, 15.64, 20.66], [-0.68, 13.38, 21.28], [-2.04, 11.1, 21.9], [-0.68, 8.84, 22.56], [0.68, 4.76, 2.4], [2.04, 7.02, 3.05], [0.68, 1.14, 3.67], [2.04, 3.39, 4.3], [0.68, 5.66, 4.97], [2.04, 7.94, 5.6], [0.68, 2.03, 6.23], [2.04, 4.28, 6.87], [0.68, 6.56, 7.49], [2.04, 0.66, 8.16], [0.68, 2.93, 8.79], [2.04, 5.21, 9.41], [0.68, 7.47, 10.07], [2.06, 1.56, 10.74], [0.68, 3.89, 11.3], [2.04, 6.05, 11.94], [0.68, 2.06, 13.04], [2.04, 7.96, 13.65], [0.68, 5.63, 14.21], [2.04, 3.4, 14.89], [0.68, 1.14, 15.57], [2.04, 7.02, 16.17], [0.68, 4.77, 16.79], [2.04, 2.5, 17.46], [0.68, 0.21, 18.1], [2.04, 6.12, 18.73], [0.68, 3.88, 19.36], [2.04, 1.59, 19.99], [0.68, 7.48, 20.66], [2.04, 5.22, 21.28], [0.68, 2.95, 21.9], [2.04, 0.68, 22.56], [0.68, 12.91, 2.4], [2.04, 15.18, 3.05], [0.68, 9.29, 3.67], [2.04, 11.54, 4.3], [0.68, 13.81, 4.95], [2.04, 16.1, 5.6], [0.68, 10.19, 6.23], [2.04, 12.43, 6.86], [0.68, 14.7, 7.46], [2.04, 8.83, 8.17], [0.68, 11.08, 8.79], [2.04, 13.36, 9.4], [0.68, 15.62, 10.09], [2.04, 9.69, 10.76], [0.68, 12.02, 11.29], [2.05, 14.17, 11.93], [0.68, 10.14, 13.03], [2.06, 16.1, 13.66], [0.68, 13.78, 14.22], [2.04, 11.56, 14.89], [0.68, 9.29, 15.54], [2.03, 15.18, 16.18], [0.68, 12.92, 16.79], [2.04, 10.65, 17.47], [0.68, 8.37, 18.09], [2.04, 14.28, 18.73], [0.68, 12.03, 19.36], [2.04, 9.74, 19.99], [0.68, 15.64, 20.66], [2.04, 13.38, 21.28], [0.68, 11.1, 21.91], [2.04, 8.84, 22.56], [3.4, 12.91, 2.4], [4.76, 15.18, 3.05], [3.4, 9.29, 3.67], [4.76, 11.55, 4.3], [3.4, 13.82, 4.97], [4.76, 16.1, 5.6], [3.4, 10.18, 6.23], [4.76, 12.43, 6.87], [3.4, 14.72, 7.49], [4.76, 8.82, 8.16], [3.4, 11.08, 8.78], [4.76, 13.36, 9.41], [3.42, 15.62, 10.06], [4.74, 9.71, 10.74], [3.4, 12.02, 11.29], [4.76, 14.21, 11.94], [3.38, 10.16, 13.04], [4.76, 16.12, 13.65], [3.39, 13.79, 14.22], [4.75, 11.56, 14.89], [3.4, 9.3, 15.55], [4.76, 15.18, 16.17], [3.4, 12.92, 16.8], [4.76, 10.65, 17.46], [3.4, 8.37, 18.09], [4.76, 14.28, 18.73], [3.4, 12.03, 19.36], [4.76, 9.75, 19.99], [3.4, 15.64, 20.66], [4.76, 13.38, 21.28], [3.4, 11.1, 21.9], [4.76, 8.84, 22.56], [0.68, 0.09, 12.03]], "top_of_the_easiest_route_A": [[-0.68, 14.33, 0.55], [-2.04, 8.36, 1.16], [-0.68, 10.69, 1.72], [-2.04, 14.77, 23.24], [-0.68, 12.43, 23.79], [-2.04, 10.25, 24.41], [2.04, 6.18, 0.55], [0.68, 0.2, 1.16], [2.04, 2.53, 1.72], [0.68, 6.61, 23.24], [2.04, 4.28, 23.79], [0.68, 2.1, 24.41], [2.04, 14.33, 0.55], [0.68, 8.36, 1.16], [2.04, 10.69, 1.72], [0.68, 14.77, 23.24], [2.04, 12.43, 23.79], [0.68, 10.25, 24.41], [4.76, 14.33, 0.55], [3.4, 8.36, 1.16], [4.76, 10.69, 1.72], [3.4, 14.77, 23.24], [4.76, 12.43, 23.79], [3.4, 10.25, 24.41], [-2.04, 12.91, 2.4], [-0.68, 15.18, 3.05], [-2.04, 9.3, 3.67], [-0.68, 11.55, 4.3], [-2.04, 13.82, 4.96], [-0.68, 16.11, 5.59], [-2.04, 10.2, 6.23], [-0.67, 12.45, 6.85], [-2.04, 14.73, 7.49], [-0.68, 8.84, 8.17], [-2.02, 11.11, 8.77], [-0.68, 13.38, 9.41], [-2.06, 15.63, 10.07], [-0.67, 9.71, 10.74], [-2.04, 12.03, 11.3], [-0.7, 14.19, 11.94], [-2.02, 10.15, 13.04], [-0.69, 16.1, 13.67], [-2.04, 13.78, 14.22], [-0.68, 11.54, 14.89], [-2.03, 9.29, 15.56], [-0.68, 15.16, 16.18], [-2.04, 12.91, 16.79], [-0.67, 10.64, 17.47], [-2.04, 8.36, 18.1], [-0.68, 14.27, 18.73], [-2.04, 12.02, 19.36], [-0.68, 9.74, 19.99], [-2.04, 15.63, 20.66], [-0.68, 13.37, 21.29], [-2.04, 11.1, 21.9], [-0.68, 8.84, 22.56], [0.68, 4.76, 2.4], [2.04, 7.02, 3.05], [0.68, 1.14, 3.67], [2.04, 3.4, 4.3], [0.68, 5.67, 4.97], [2.04, 7.95, 5.6], [0.67, 2.04, 6.23], [2.04, 4.29, 6.86], [0.68, 6.57, 7.5], [2.04, 0.68, 8.14], [0.68, 2.95, 8.78], [2.03, 5.21, 9.41], [0.67, 7.48, 10.08], [2.05, 1.62, 10.71], [0.67, 3.89, 11.3], [2.04, 6.06, 11.93], [0.68, 1.99, 13.03], [2.04, 7.95, 13.65], [0.68, 5.62, 14.21], [2.04, 3.39, 14.89], [0.68, 1.13, 15.56], [2.04, 7.01, 16.17], [0.68, 4.75, 16.79], [2.04, 2.49, 17.46], [0.68, 0.2, 18.1], [2.04, 6.11, 18.73], [0.68, 3.87, 19.36], [2.04, 1.58, 19.99], [0.68, 7.47, 20.66], [2.04, 5.22, 21.28], [0.68, 2.94, 21.9], [2.04, 0.68, 22.56], [0.68, 12.91, 2.4], [2.04, 15.18, 3.05], [0.68, 9.3, 3.67], [2.04, 11.55, 4.3], [0.68, 13.82, 4.95], [2.04, 16.11, 5.59], [0.68, 10.2, 6.23], [2.04, 12.44, 6.86], [0.68, 14.71, 7.46], [2.03, 8.84, 8.17], [0.68, 11.09, 8.79], [2.04, 13.36, 9.4], [0.63, 15.63, 10.06], [2.03, 9.7, 10.75], [0.67, 12.02, 11.3], [2.04, 14.18, 11.96], [0.68, 10.13, 13.03], [2.07, 16.09, 13.73], [0.67, 13.77, 14.23], [2.04, 11.55, 14.89], [0.68, 9.28, 15.55], [2.04, 15.15, 16.22], [0.68, 12.9, 16.8], [2.04, 10.64, 17.46], [0.68, 8.36, 18.09], [2.04, 14.26, 18.75], [0.68, 12.02, 19.37], [2.04, 9.74, 19.99], [0.68, 15.63, 20.66], [2.04, 13.37, 21.29], [0.68, 11.1, 21.91], [2.04, 8.83, 22.56], [3.4, 12.91, 2.4], [4.76, 15.18, 3.05], [3.4, 9.3, 3.67], [4.76, 11.55, 4.3], [3.4, 13.82, 4.96], [4.76, 16.11, 5.6], [3.4, 10.19, 6.23], [4.75, 12.45, 6.86], [3.4, 14.73, 7.49], [4.75, 8.83, 8.16], [3.4, 11.1, 8.78], [4.75, 13.38, 9.42], [3.41, 15.63, 10.05], [4.72, 9.73, 10.73], [3.4, 12.02, 11.3], [4.76, 14.21, 11.94], [3.4, 10.13, 13.03], [4.77, 16.11, 13.66], [3.4, 13.78, 14.22], [4.76, 11.54, 14.89], [3.4, 9.29, 15.55], [4.76, 15.16, 16.17], [3.4, 12.9, 16.8], [4.76, 10.64, 17.47], [3.4, 8.36, 18.09], [4.76, 14.27, 18.73], [3.4, 12.02, 19.37], [4.76, 9.74, 19.99], [3.4, 15.63, 20.66], [4.76, 13.37, 21.29], [3.4, 11.1, 21.91], [4.76, 8.84, 22.56], [1.46, -0.01, 11.82]]}, "run_times": ["search for forms and paths on the learned potential PET-MAD, 13 runs (108 to 153 atoms): 3 to 723 s each on 8 vCPUs (AMD EPYC, Intel Xeon).", "search for forms and paths on the learned potential PET-MAD (153 atoms): 2,186 s on 16 vCPUs (Intel Xeon).", "force constants on the learned potential PET-MAD, from which DFT's optimiser starts, 7 runs (152 to 153 atoms): 48 to 178 s each on 8 vCPUs (AMD EPYC, Intel Xeon).", "r²SCAN relaxations of forms, paths and saddles in the DFT code, 8 runs (152 to 153 atoms): 25 to 107 s each on one H100.", "r²SCAN single point, with a search for lower electronic states, in the DFT code, 17 runs (109 to 153 atoms): 42 to 60 s each on one H100.", "PBEsol stresses of the perfect crystal, for its lattice, in the DFT code (1 atoms): 5 s on 16 vCPUs (AMD EPYC).", "PBEsol single point, with a search for lower electronic states, in the DFT code, 5 runs (152 to 153 atoms): 22 to 29 s each on one H100.", "RPBE stresses of the perfect crystal, for its lattice, in the DFT code (1 atoms): 5 s on 16 vCPUs (AMD EPYC).", "RPBE single point, with a search for lower electronic states, in the DFT code, 5 runs (152 to 153 atoms): 24 to 38 s each on one H100.", "r²SCAN single point, with a search for lower electronic states, in the DFT code, 2 runs (108 to 152 atoms): 49 to 52 s each on one H200.", "PBEsol single point, with a search for lower electronic states, in the DFT code (152 atoms): 20 s on one H200.", "RPBE single point, with a search for lower electronic states, in the DFT code (152 atoms): 25 s on one H200.", "r²SCAN relaxations of forms, paths and saddles in the DFT code, 4 runs (108 to 109 atoms): 287 to 868 s each on 8 vCPUs (AMD EPYC, Intel Xeon).", "r²SCAN single point, with a search for lower electronic states, in the DFT code (108 atoms): 1,091 s on 16 vCPUs (Intel Xeon).", "PBEsol single point, with a search for lower electronic states, in the DFT code, 4 runs (108 to 109 atoms): 189 to 496 s each on 8 vCPUs (AMD EPYC, Intel Xeon).", "RPBE single point, with a search for lower electronic states, in the DFT code, 4 runs (108 to 109 atoms): 189 to 335 s each on 8 vCPUs (AMD EPYC, Intel Xeon)."]}